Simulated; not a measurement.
{"formula": "Ba2HOBr", "space_group": "P3m1", "property": "band gap", "method": {"name": "HSE06, without phonons or spin–orbit coupling, but for the values that name the coupling", "program": "dft", "known_error": "In our tests on crystals other than halides to which it gave 4 to 6 eV, HSE06 missed 14 measured band gaps by 0.4 eV on average, nearly always too narrow, and 28 edges of absorption by as much, either way."}, "notes": ["HSE06's band edges were sought on its k-mesh, at points where the ground state's bands lie at or near their edges, and where its own levels pointed to a narrower gap. So a place that symmetry doesn't fix is usually taken from those bands, and is only rough.", "Coordinates of k are in the reciprocal axes of the conventional cell."], "structure": {"cell": {"a": 4.363, "c": 7.858}, "sites": [["Ba", "1a", 0, 0, 0], ["Ba", "1b", "1/3", "2/3", 0.4078], ["O", "1a", 0, 0, 0.3088], ["H", "1b", "1/3", "2/3", 0.0596], ["Br", "1c", "2/3", "1/3", 0.7128]], "relaxed_in": "r²SCAN+rVV10", "starting_structure": "a guess, made by putting other elements into another crystal's structure, and relaxing or resizing it with learned potentials"}, "values": {"band_gap_eV": 4.67, "gap_type": "indirect", "valence_top_at": "M", "conduction_bottom_at": "near k = (0, 0.36, 0.14)", "least_direct_gap_eV": 4.71, "least_direct_gap_at": "M", "band_gap_with_spin_orbit_eV": 4.65}, "ground_state": {"method": "r²SCAN+rVV10", "program": "dft", "energy_above_hull_meV_per_atom": 17, "band_gap_eV": 3.67, "magnetic_order": "none"}, "notes_on_the_results": {"notes": ["At their nearest, the two edges' k-points lie 0.25 Å⁻¹ apart.", "The gap with spin–orbit coupling is HSE06's, less the 0.02 eV that the coupling takes from the gap in r²SCAN on this structure."]}, "run_times": {"this_property": ["HSE06 single point with band energies (5 atoms, 75 k-points, bands at 8 k-points): 12 s on 16 vCPUs (AMD EPYC).", "r²SCAN single point, 2 runs (5 atoms): 6 s (81 k-points) and 6 s (375 k-points) on 4 vCPUs.", "r²SCAN single point with band energies, 2 runs (5 atoms, 81 k-points): 8 s (bands at 70 k-points) and 9 s (bands at 63 k-points) on 4 vCPUs (Intel Xeon).", "r²SCAN+SOC single point with band energies (5 atoms, 81 k-points, with a search for the band edges over many further k-points): 8 s on 16 vCPUs (AMD EPYC).", "Together these used 7.3 vCPU-minutes.", "Of these, the runs added for a study of the band edges with spin–orbit coupling (methods run: r²SCAN, r²SCAN+SOC) used 4.1 vCPU-minutes.", "A calculation may also rest on runs that weren't added for it."]}}